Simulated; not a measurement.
{"series": "Ordered monolayers: R = octadecyl; bare Ag(111); 4.63 molecules per nm²", "what_changes": "the head", "about": "These values are gathered from the members' own records, and the series may have further members that aren't given here. A pair of members is compared in the methods that have both. The methods disagree on it if two put it in opposite orders, each by more than any stated margin, and it's otherwise too close to tell if one is within that margin. Signs are counted likewise. A percentage is null where the mean size is within the margin. Agreement between methods doesn't show that they're right.", "quantities": [{"quantity": "the energy of the equation, per molecule, in eV", "methods_and_checks": ["Plane-wave PAW DFT in VASP 6.6.1, at 0 K with no vibrations. rev-vdW-DF2 relaxed the structures, and r²SCAN+rVV10, optB88-vdW and BEEF-vdW are single points on those. These calculations missed our marks against measured monolayers, as their changes of work function are off by 69 to 87%, mostly too negative, and their energies are unchecked. A second, harder search of 55 random layers found a packing over 0.1 eV lower for 3 of them, by up to 0.3 eV (16%). It moved their changes of work function, which depend strongly on the packing, by about 0.14 eV (12%) on average, and by up to 1.6 eV."], "members": [{"member": "R–COOH → RCOO* + ½ H₂", "rev-vdW-DF2": -1.67, "r²SCAN+rVV10": -1.91, "optB88-vdW": -2.42, "BEEF-vdW": -1.14}, {"member": "R–C≡CH → RCC* + ½ H₂", "rev-vdW-DF2": -1.54, "r²SCAN+rVV10": -1.73, "optB88-vdW": -2.16, "BEEF-vdW": -0.78}, {"member": "R–NH₂ → RNH₂*", "rev-vdW-DF2": -1.88, "r²SCAN+rVV10": -2.0, "optB88-vdW": -2.54, "BEEF-vdW": -1.29}, {"member": "R–PO(OH)₂ → RPO₃* + H₂", "rev-vdW-DF2": -1.0, "r²SCAN+rVV10": -1.42, "optB88-vdW": -1.84, "BEEF-vdW": -0.26}, {"member": "R–PO(OH)₂ → RPO₃H* + ½ H₂", "rev-vdW-DF2": -2.48, "r²SCAN+rVV10": -2.81, "optB88-vdW": -3.28, "BEEF-vdW": -1.66}, {"member": "R–SH → RS* + ½ H₂", "rev-vdW-DF2": -2.16, "r²SCAN+rVV10": -2.33, "optB88-vdW": -2.8, "BEEF-vdW": -1.42}, {"member": "R–SO₃H → RSO₃* + ½ H₂", "rev-vdW-DF2": -2.25, "r²SCAN+rVV10": -2.61, "optB88-vdW": -3.04, "BEEF-vdW": -1.6}], "agreement": {"margin": 0.1, "all methods": {"on_each_member's_sign": {"agree": 7, "disagree": 0}, "on_each_pair's_order": {"agree": 18, "disagree": 0, "too_close_to_tell": 3}}, "r²SCAN+rVV10 against rev-vdW-DF2": {"on_each_member's_sign": {"agree": 7, "disagree": 0}, "on_each_pair's_order": {"agree": 19, "disagree": 0, "too_close_to_tell": 2}, "mean_difference": -0.261, "mean_absolute_difference_as_percent_of_the_mean_size": 14.1, "mean_absolute_difference_in_changes_between_members_as_percent_of_their_mean_size": 22.4}, "optB88-vdW against rev-vdW-DF2": {"on_each_member's_sign": {"agree": 7, "disagree": 0}, "on_each_pair's_order": {"agree": 20, "disagree": 0, "too_close_to_tell": 1}, "mean_difference": -0.729, "mean_absolute_difference_as_percent_of_the_mean_size": 39.3, "mean_absolute_difference_in_changes_between_members_as_percent_of_their_mean_size": 17.5}, "BEEF-vdW against rev-vdW-DF2": {"on_each_member's_sign": {"agree": 7, "disagree": 0}, "on_each_pair's_order": {"agree": 19, "disagree": 0, "too_close_to_tell": 2}, "mean_difference": 0.69, "mean_absolute_difference_as_percent_of_the_mean_size": 37.2, "mean_absolute_difference_in_changes_between_members_as_percent_of_their_mean_size": 20.5}}}, {"quantity": "the change of work function, in eV", "methods_and_checks": ["Plane-wave PAW DFT in VASP 6.6.1, at 0 K with no vibrations. rev-vdW-DF2 relaxed the structures, and r²SCAN+rVV10, optB88-vdW and BEEF-vdW are single points on those. These calculations missed our marks against measured monolayers, as their changes of work function are off by 69 to 87%, mostly too negative, and their energies are unchecked. A second, harder search of 55 random layers found a packing over 0.1 eV lower for 3 of them, by up to 0.3 eV (16%). It moved their changes of work function, which depend strongly on the packing, by about 0.14 eV (12%) on average, and by up to 1.6 eV."], "members": [{"member": "R–COOH → RCOO* + ½ H₂", "rev-vdW-DF2": -0.5, "r²SCAN+rVV10": -0.41, "optB88-vdW": -0.45, "BEEF-vdW": -0.26}, {"member": "R–C≡CH → RCC* + ½ H₂", "rev-vdW-DF2": -1.6, "r²SCAN+rVV10": -1.59, "optB88-vdW": -1.56, "BEEF-vdW": -1.41}, {"member": "R–NH₂ → RNH₂*", "rev-vdW-DF2": -2.45, "r²SCAN+rVV10": -2.46, "optB88-vdW": -2.45, "BEEF-vdW": -2.34}, {"member": "R–PO(OH)₂ → RPO₃* + H₂", "rev-vdW-DF2": 0.43, "r²SCAN+rVV10": 0.69, "optB88-vdW": 0.5, "BEEF-vdW": 0.75}, {"member": "R–PO(OH)₂ → RPO₃H* + ½ H₂", "rev-vdW-DF2": -0.81, "r²SCAN+rVV10": -0.71, "optB88-vdW": -0.76, "BEEF-vdW": -0.56}, {"member": "R–SH → RS* + ½ H₂", "rev-vdW-DF2": -0.58, "r²SCAN+rVV10": -0.47, "optB88-vdW": -0.54, "BEEF-vdW": -0.35}, {"member": "R–SO₃H → RSO₃* + ½ H₂", "rev-vdW-DF2": -1.1, "r²SCAN+rVV10": -1.03, "optB88-vdW": -1.07, "BEEF-vdW": -0.84}], "agreement": {"margin": 0.3, "all methods": {"on_each_member's_sign": {"agree": 6, "disagree": 0, "too_close_to_tell": 1}, "on_each_pair's_order": {"agree": 17, "disagree": 0, "too_close_to_tell": 4}}, "r²SCAN+rVV10 against rev-vdW-DF2": {"on_each_member's_sign": {"agree": 7, "disagree": 0}, "on_each_pair's_order": {"agree": 17, "disagree": 0, "too_close_to_tell": 4}, "mean_difference": 0.09, "mean_absolute_difference_as_percent_of_the_mean_size": 8.7, "mean_absolute_difference_in_changes_between_members_as_percent_of_their_mean_size": 9.2}, "optB88-vdW against rev-vdW-DF2": {"on_each_member's_sign": {"agree": 7, "disagree": 0}, "on_each_pair's_order": {"agree": 18, "disagree": 0, "too_close_to_tell": 3}, "mean_difference": 0.04, "mean_absolute_difference_as_percent_of_the_mean_size": 3.7, "mean_absolute_difference_in_changes_between_members_as_percent_of_their_mean_size": 2.3}, "BEEF-vdW against rev-vdW-DF2": {"on_each_member's_sign": {"agree": 6, "disagree": 0, "too_close_to_tell": 1}, "on_each_pair's_order": {"agree": 17, "disagree": 0, "too_close_to_tell": 4}, "mean_difference": 0.229, "mean_absolute_difference_as_percent_of_the_mean_size": 21.4, "mean_absolute_difference_in_changes_between_members_as_percent_of_their_mean_size": 7.0}}}]}